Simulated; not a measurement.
{"formula": "Ca6Si5N2", "space_group": "Pmmn", "property": "orbital make-up of the electronic states", "method": {"name": "r²SCAN, with Löwdin's projections of the states", "program": "our DFT code", "known_error": "In our tests on 61 crystals, our DFT code and VASP agreed within 0.05 eV on a centre and 1 point on a share nine times in ten, but another choice of orbitals often changes a share by 10 to 60% of itself, and typically moves a centre by 0.1 eV, or by 0.3 for an early metal's d and 0.7 for a metal's p."}, "notes": ["Our DFT code projects the states on free atoms' orbitals, made orthogonal by Löwdin's method, and our own script averages over energy, so counts and shares are approximate.", "A shell's centre is the mean energy of the middle 80% of its filled states, over all its element's atoms, and its marks are the means around their 10% and 90% points. Its count includes its share of the bonds, so a formally empty shell has one too.", "What a shell has below the lowest energy that is counted, as in the 2s bands of N, O and F, is left out, so its count can be short.", "Energies are from the Fermi level, and states are counted down to −12 eV. A shell may have gaps between its marks, so its centre is a mean and needn't be a level. Weight in a distant band can pull a mark far out, and the centre too.", "Densities of states are of both spins, and are converged to about 5%, except beside narrow peaks and in dips. Those at the Fermi level are averaged over about 0.1 eV, so beside a steep edge they take in its tail.", "The rest of the states lies in shells that aren't named, such as most elements' outer s, or in no orbital, as between the atoms. Most metals' empty p shells aren't projected on, so their neighbours' counts and shares take in part of that weight.", "The empty d shell of Ca is projected on for the shares, and not for the counts.", "The d shell of Ca is wide enough to take in part of the neighbours' states, so its weight at the Fermi level can be too high."], "values": {"filled_shells": {"Si 3p": {"electrons_per_atom": 3.3, "centre_eV": -2.87, "lower_mark_eV": -6.3, "upper_mark_eV": -0.9}, "N 2p": {"electrons_per_atom": 4.7, "centre_eV": -3.67, "lower_mark_eV": -5.8, "upper_mark_eV": -2.0}}, "states_at_the_fermi_level_per_eV_per_atom": 0.12, "mean_states_per_eV_per_atom_in_ranges_from_the_fermi_level": {"−1.5 to 0 eV": 0.25, "−0.3 to 0 eV": 0.11, "0 to 0.3 eV": 0.2, "0 to 1.5 eV": 0.35}, "shares_at_the_fermi_level_percent": {"Ca 3d": 44, "Si 3p": 43, "N 2p": 6, "the rest": 7}, "states_at_the_fermi_level_per_eV_per_atom_of_its_element": {"Ca 3d": 0.11, "Si 3p": 0.14, "N 2p": 0.047}}, "structure": {"origin_choice": 2, "cell": {"a": 3.789, "b": 16.912, "c": 8.529}, "sites": [["Ca", "2a", 0.25, 0.25, 0.2459], ["Ca", "2b", 0.25, 0.75, 0.1546], ["Ca", "4e", 0.25, 0.0655, 0.8855], ["Ca", "4e", 0.25, 0.6105, 0.4611], ["Si", "2a", 0.25, 0.25, 0.5884], ["Si", "4e", 0.25, 0.0564, 0.2616], ["Si", "4e", 0.25, 0.619, 0.8553], ["N", "4e", 0.25, 0.1666, 0.7074]], "relaxed_in": "r²SCAN", "starting_structure": "a guess, made by putting other elements into a known structure and scaling its cell"}, "ground_state": {"method": "r²SCAN", "program": "our DFT code", "energy_above_hull_meV_per_atom": 44, "magnetic_order": "none"}, "notes_on_the_results": {"notes": ["Within 1.5 eV of the Fermi level the density of states, per eV and atom and averaged over about 0.1 eV, is highest (0.47) at +0.75 eV. Within 1.5 eV of the Fermi level it is lowest (0.11) at −0.20 eV."]}, "run_times": {"this_property": ["Our DFT code, r²SCAN single point with density of states, 2 runs (26 atoms, 108 k-points, 544-point k-mesh for the density of states): 1.9 min each on 16 vCPUs (Intel Xeon).", "Of these, the runs added for the analysis of the shells (methods run: r²SCAN) used 30 vCPU-minutes.", "Of these, the runs added for the analysis of the Fermi level (methods run: r²SCAN) used 30 vCPU-minutes.", "A calculation may also rest on runs that weren't added for it."]}}